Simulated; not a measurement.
{"property": "migration barrier, by several methods", "host": "C", "host_structure": "diamond-cubic", "defect": "interstitial Li", "charge": 1, "unpaired_electrons": 0, "definition": "The highest point of the lowest path that was found on which the guest can travel without end in at least one direction, counted from the defect's lowest form (a form is a relaxed local minimum), at a fixed charge and spin. As for diffusion in equilibrium, the path needn't pass through that form, though a guest that starts there has to get out of it first. The guest may take a host atom's site while that atom stays beside it (within 3.3 Å for the lowest form, unless the path has a lower one, and about 4.7 Å on the way, or 0.3 Å more in the larger cell). It leaves out the energy to form the defect, and any trapping at others. That path is r²SCAN's, for travel in all three dimensions. Only this charge was tried. It needn't be the stable one at a given Fermi level.", "in_every_method": "The structures are r²SCAN's, in fixed supercells on the host's r²SCAN lattice, and the other methods' values are at those. A method shares the doubts of those that it builds on. There is no zero-point, thermal or spin–orbit term, and the two functionals have no added dispersion term. The values are for supercells with no spin polarisation, and a state with opposite moments on two parts of the defect can be lower. A charged cell has a uniform background, and no correction, which would nearly cancel in a barrier.", "check_against_measurements": "The measured barriers were of guests and vacancies, mostly in silicon, all under 2.1 eV, and none of a halogen. RPA+ and CCSD(T) came no nearer than r²SCAN. The search can miss a lower form or path, which no later method would mend, and a measured barrier can include trapping or be along a harder direction.", "methods": [{"method": "r²SCAN", "program": "dft", "how": "Plane-wave PAW DFT, on the host's r²SCAN lattice, with the supercell fixed and all atoms free. Forms were relaxed from many starts and joined by climbing-image elastic bands, in r²SCAN at 420 eV, in 128 sites with one mean-value k-point. The search then went on from its low forms and hops in 432 sites with the Γ point. In all it took 51 relaxations and 23 bands in r²SCAN. r²SCAN's barrier is from single points on the deciding structures, at 520 eV with one mean-value k-point. Those runs were made earlier, and aren't among the times below.", "known_error": "It missed 20 measured barriers in covalent semiconductors by 0.11 eV on average (at worst 0.75 too low).", "barrier_eV": 1.9}, {"method": "HSE06", "program": "dft", "how": "r²SCAN's value, plus the change from r²SCAN to HSE06 in self-consistent single points, in 128 sites at 520 eV with one mean-value k-point.", "known_error": "It missed 20 measured barriers in covalent semiconductors by 0.14 eV on average (at worst 0.76 too low).", "barrier_eV": 1.92}, {"method": "RPA+ on r²SCAN's orbitals", "program": "dft", "how": "r²SCAN's value, plus the change from r²SCAN to exact exchange with random-phase correlation and a local short-range correction, evaluated once on r²SCAN's orbitals. That is for the whole cell of 128 sites at 500 eV, without the cores' correlation, at the one k-point (½, ½, 0).", "known_error": "It missed 19 measured barriers in covalent semiconductors by 0.11 eV on average (at worst 0.78 too low). Another k-point moved its change by up to 0.24 eV in a test with a small gap, and by 0.03 or less in four others.", "barrier_eV": 1.91, "each_run_with_its_scf": ["15.9 minutes on 32 vCPUs, with 23 GiB", "17.6 minutes on 32 vCPUs, with 23 GiB"]}, {"method": "RPA+ on HSE06's orbitals", "program": "dft", "how": "HSE06's value, plus the change from HSE06 to exact exchange with random-phase correlation and a local short-range correction, evaluated once on HSE06's orbitals. That is for the whole cell of 128 sites at 500 eV, without the cores' correlation, at the one k-point (½, ½, 0).", "known_error": "It missed 20 measured barriers in covalent semiconductors by 0.11 eV on average (at worst 0.77 too low). Other k-points moved its change by up to 0.05 eV in five hops in Si and Ge.", "barrier_eV": 1.92, "each_run_with_its_scf": ["18.5 minutes on 32 vCPUs, with 29 GiB", "20.6 minutes on 32 vCPUs, with 29 GiB"]}, {"method": "CCSD(T) embedded in RPA+", "program": "dft", "how": "The value in RPA+ on HSE06's orbitals, plus the change when coupled cluster with singles, doubles and perturbative triples replaces it for 58 electrons on and around 1 Li and 10 C, in the same cell and at the same k-point. It keeps about 8 to 11 virtual natural orbitals for each occupied one, with an MP2 correction for more. The rest of the crystal stays in RPA+.", "known_error": "It missed 20 measured barriers in covalent semiconductors by 0.11 eV on average (at worst 0.73 too low). A larger region or more virtual orbitals moved it by up to 0.03 eV in five simple closed-shell hops.", "barrier_eV": 1.94, "each_run_with_its_scf_and_rpa": ["41.7 minutes on 32 vCPUs, with 34 GiB", "37.3 minutes on 32 vCPUs, with 34 GiB"]}], "warnings_in_those_runs": {"correlation_precision": "With these settings, the correlated method runs partly below double precision."}, "structures": {"about": "r²SCAN's places in the smaller cell, in Å, of the atoms near the change, at the minimum and then at the saddle, where like atoms are paired by nearness. The saddle needn't lie beside the minimum, so the arrows needn't show a single hop, and an atom's periodic image may be nearer to the guest than the place that is shown. A star marks CCSD(T)'s region.", "unit_cell_ang": [[3.56, 0.0, 0.0], [0.0, 3.56, 0.0], [0.0, 0.0, 3.56]], "supercell_ang": [[0.0, 7.12, 7.12], [7.12, 0.0, 7.12], [7.12, 7.12, 0.0]], "atoms": ["Li* 0.00 0.00 0.00 → 0.44 0.44 0.44", "C* 0.94 -0.94 0.94 → 0.93 -1.00 0.93", "C* 1.83 0.00 0.00 → 1.89 -0.04 -0.04", "C* -0.94 0.94 0.94 → -1.00 0.93 0.93", "C* 0.00 1.83 0.00 → -0.04 1.89 -0.04", "C* 0.94 0.94 -0.94 → 0.93 0.93 -1.00", "C* 0.00 0.00 1.83 → -0.04 -0.04 1.89", "C* -0.94 -0.94 -0.94 → -0.88 -0.88 -0.88", "C* 0.00 -1.83 0.00 → 0.01 -1.80 0.01", "C* 0.00 0.00 -1.83 → 0.01 0.01 -1.80", "C* -1.83 0.00 0.00 → -1.80 0.01 0.01", "C 1.78 1.78 1.78 → 1.77 1.77 1.77", "C 2.68 0.89 0.89 → 2.69 0.88 0.88", "C 0.89 2.68 0.89 → 0.88 2.69 0.88", "C 0.89 0.89 2.68 → 0.88 0.88 2.69", "C 2.68 -0.89 -0.89 → 2.71 -0.91 -0.91", "C 1.80 -1.80 1.80 → 1.80 -1.82 1.80", "C -0.90 2.68 -0.90 → -0.91 2.71 -0.91", "C -1.80 1.80 1.80 → -1.82 1.80 1.80", "C 0.89 -2.68 -0.89 → 0.90 -2.68 -0.89", "C 0.89 -0.89 -2.68 → 0.90 -0.89 -2.68", "C -0.90 -2.68 0.90 → -0.89 -2.68 0.90", "C -0.90 0.90 -2.68 → -0.89 0.90 -2.68", "C -0.90 -0.90 2.68 → -0.91 -0.91 2.71", "C 1.80 1.80 -1.80 → 1.80 1.80 -1.82", "C -2.69 0.90 -0.90 → -2.68 0.90 -0.89", "C -2.69 -0.90 0.89 → -2.68 -0.89 0.90", "C 1.78 -1.78 -1.78 → 1.78 -1.79 -1.79", "C -1.78 -1.78 1.78 → -1.79 -1.79 1.78", "C -1.78 1.78 -1.78 → -1.79 1.78 -1.79", "C -1.80 -1.80 -1.80 → -1.77 -1.77 -1.77"]}, "run_times": ["r²SCAN single point, in the DFT code, 2 runs (129 atoms): 8 to 9 s each on 16 vCPUs (AMD EPYC).", "HSE06 single point, in the DFT code, 2 runs (129 atoms): 21 to 23 s each on 16 vCPUs (AMD EPYC).", "RPA+ single point on r²SCAN's orbitals, in the DFT code, 2 runs (129 atoms): 957 to 1,057 s each on 32 vCPUs (AMD EPYC).", "RPA+ single point on HSE06's orbitals, in the DFT code, 2 runs (129 atoms): 1,112 to 1,238 s each on 32 vCPUs (AMD EPYC).", "CCSD(T) within RPA+ single point on HSE06's orbitals, in the DFT code, 2 runs (129 atoms): 2,237 to 2,506 s each on 32 vCPUs (AMD EPYC)."]}